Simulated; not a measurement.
{"material": "P3₁21 Te(10-10) on P6₃mc KSnAs(10-10)", "family": "junctions of semiconductors and insulators", "design": {"substrate": "KSnAs", "film": "Te", "fit": 1}, "method": "One abrupt interface between two stoichiometric slabs in vacuum, at 0 K, with the film strained to the substrate. Indices are on the axes of each space group's standard setting. Each crystal was relaxed beforehand in r²SCAN+rVV10 in VASP. The learned potential PET-MAD ranked its faces and endings, and with D3 chose the arrangement, and but for magnetic metals and some other magnets set the film's thinning and inner displacements and each slab's far face, which DFT holds as they are. r²SCAN+rVV10 in our DFT code (PAW, 480 eV, dipole correction) relaxed up to 6 Å on each side of the interface, and the same atoms of each slab alone, for up to three pairs of endings. The values are those of the pair with the highest work of separation less the cost of its two cuts, which is the potential's less what the bare slabs gain in DFT. Band edges are those of the unstrained bulk crystals in HSE06, plus any spin–orbit shift from r²SCAN in VASP, lined up by the atoms' potentials in each slab's middle, and followed to the interface along any field there.", "check_against_measurements": {"summary": "The valence offsets were compared with published measurements on 103 pairs, whatever face was measured, and the conduction offsets on 40, many of them derived from measured gaps. They were 0.91 and 0.93 eV off (root mean square). Half of the valence offsets were within 0.38 eV, but 19 missed by over 1 eV, and the worst by 3.9 eV. Sorted afterwards, those with a face that is said to be made neutral by a partly filled plane, or with a warning of a field, did no better than predicting no change, and those with a gap of over 6 eV were about 1.2 eV off. The work and the dipole are unchecked. About a fifth of the library was added after this comparison: most of its magnets, ordered alloys and semimetals, every crystal of over 24 atoms, and those with Pr, Nd or a noble gas.", "properties": {"valence offset": {"bar": "missed, with a mean error in a change of 0.92 eV, against a bar of 0.35 and 1.76 for predicting no change", "least_change_taken_as_resolved": "0.95 eV"}, "conduction offset": {"bar": "missed, with a mean error in a change of 0.70 eV, against a bar of 0.35 and 1.42 for predicting no change", "least_change_taken_as_resolved": "0.95 eV"}}}, "warnings": ["Nothing tests how far the two crystals would react in time, or whether this interface could be grown. Other faces, endings or oxygen contents can give very different values."], "caution": "Some of these results are doubtful; see the notes after them.", "substrate": {"formula": "KSnAs", "space_group": "P6_3mc", "lattice_lengths_A": [4.12, 4.12, 12.69], "face": "(10-10)", "cells_in_the_ending": 1, "outer_planes_before_relaxing": "Sn, KAs at 1.2 Å, KAs at 2.4 Å (the cut goes through a plane of Sn₂, and leaves it partly filled, with Sn)", "on_the_relaxed_bare_face": "each element's outermost atom lies at a depth of 0.0 Å for Sn, 0.0 Å for K and 0.4 Å for As", "hse06_gap_eV": 0.86, "r2scan_rvv10_gap_without_spin_orbit_coupling_eV": 0.72, "spin_orbit_coupling_included": true, "bare_ionisation_energy_eV": 3.06, "bare_electron_affinity_eV": 2.2}, "film": {"formula": "Te", "space_group": "P3_121", "lattice_lengths_A": [4.467, 4.467, 5.95], "face": "(10-10)", "cells_in_the_ending": 1, "outer_planes_before_relaxing": "Te, Te at 1.0 Å, Te at 2.1 Å", "note": "The lattice lengths are the unstrained crystal's, and the bare levels the strained film's.", "hse06_gap_eV": 0.41, "r2scan_rvv10_gap_without_spin_orbit_coupling_eV": 0.34, "spin_orbit_coupling_included": true, "bare_ionisation_energy_eV": 4.81, "bare_electron_affinity_eV": 4.39}, "fit": "6 cells of Te(10-10) on 3 of KSnAs(10-10), with [1-21-6] along [1-210], in 156.8 Å² and 234 atoms; the film is strained by +1.9% and −3.5% in the plane and +1.7% along its normal", "values": {"valence_offset_eV": -0.39, "conduction_offset_eV": -0.84, "work_of_separation_J_per_m2": 0.49, "shortest_distance_across_A": 2.68, "interface_dipole_eV": 1.35, "alignment": "staggered (type II), with the lower conduction edge in Te and the higher valence edge in KSnAs"}, "standard_errors": {"valence_offset_eV": 0.2, "conduction_offset_eV": 0.2, "interface_dipole_eV": 0.2}, "definitions": {"valence_offset_eV": "The film's valence edge less the substrate's.", "conduction_offset_eV": "The film's conduction edge less the substrate's.", "work_of_separation_J_per_m2": "The energy to part the interface into two relaxed slabs, with the film still strained.", "shortest_distance_across_A": "The shortest distance between an atom of the substrate and one of the film.", "interface_dipole_eV": "How far joining raises the film's levels against the substrate's, from where a common vacuum level puts them.", "standard_errors": "Rough allowances for tied endings, a field in a slab, charge in r²SCAN's bands or a semimetal's gap on the k-mesh. They aren't statistical, and leave out the method's own error."}, "search": ["the learned potential PET-MAD, with D3's dispersion, relaxed 32 placings, and has a work of separation of 0.59 J/m² for this one", "KSnAs ends, before relaxing and in one cell of its face, in Sn, KAs at 1.2 Å, KAs at 2.4 Å (the cut goes through a plane of Sn₂, and leaves it partly filled, with Sn)", "Te ends, before relaxing and in one cell of its face, in Te, Te at 1.0 Å, Te at 2.1 Å", "Te is chiral, and the search may have laid it in either hand"], "other_endings": [], "bonding": "shortest distance across 2.68 Å (Te–As, the film's atom first); contacts within 1.17 times their covalent radii and 0.7 Å of both atoms' shortest: Te–As 0.6 per nm² at 2.68 Å, Te–Sn 1.9 per nm² at 2.87–3.05 Å, Te–K 6.4 per nm² at 3.34–3.98 Å", "structure": {"cell_A": [[-12.359, 0.0, 0.0], [-4.12, -12.69, 0.0], [0.0, 0.0, 61.44]], "symbols": "Sn K As K As Sn Sn K As K As Sn Sn K As K As Sn Sn K As K As Sn Sn K As K As Sn Sn K As K As Sn Sn K As K As Sn Sn K As K As Sn Sn K As K As Sn Sn K As K As Sn Sn K As K As Sn Sn K As K As Sn Sn K As K As Sn Sn K As K As Sn Sn K As K As Sn Sn K As K As Sn Sn K As K As Sn Sn K As K As Sn Sn K As K As Sn Sn K As K As Sn Sn K As K As Sn Te Te Te Te Te Te Te Te Te Te Te Te Te Te Te Te Te Te Te Te Te Te Te Te Te Te Te Te Te Te Te Te Te Te Te Te Te Te Te Te Te Te Te Te Te Te Te Te Te Te Te Te Te Te Te Te Te Te Te Te Te Te Te Te Te Te Te Te Te Te Te Te Te Te Te Te Te Te Te Te Te Te Te Te Te Te Te Te Te Te Te Te Te Te Te Te Te Te Te Te Te Te Te Te Te Te Te Te", "substrate_atoms": 126, "positions_from_the_learned_potential_A": [[-10.33, -2.43, 6.92], [-8.25, -12.08, 6.96], [-8.27, -4.08, 7.27], [-10.32, -6.6, 8.1], [-10.31, -10.1, 8.34], [-12.35, -2.71, 9.66], [-12.37, -9.05, 9.67], [-10.3, -12.53, 10.64], [-10.29, -4.07, 10.84], [-12.36, -6.34, 12.02], [-12.36, -10.42, 12.02], [-10.3, -2.76, 13.21], [-10.3, -9.1, 13.21], [-8.24, -12.68, 14.4], [-8.24, -4.08, 14.4], [-10.3, -6.34, 15.59], [-10.3, -10.42, 15.59], [-12.36, -2.76, 16.78], [-12.36, -9.1, 16.78], [-10.3, -12.68, 17.97], [-10.3, -4.08, 17.97], [-12.36, -6.34, 19.16], [-12.36, -10.42, 19.16], [-10.3, -2.76, 20.35], [-10.3, -9.1, 20.35], [-8.24, -12.68, 21.54], [-8.24, -4.08, 21.54], [-10.3, -6.34, 22.73], [-10.3, -10.42, 22.73], [-12.36, -2.76, 23.92], [-12.36, -9.1, 23.92], [-10.3, -12.68, 25.1], [-10.3, -4.08, 25.1], [-12.31, -6.35, 26.35], [-12.4, -10.46, 26.18], [-10.11, -2.73, 27.49], [-10.37, -9.19, 27.41], [-3.98, -0.74, 29.85], [-8.16, -3.98, 28.74], [-10.07, -5.68, 30.8], [-10.3, -10.84, 29.54], [-12.3, -9.47, 30.7], [-6.21, -2.43, 6.92], [-4.13, -12.08, 6.96], [-4.15, -4.08, 7.27], [-6.2, -6.6, 8.1], [-6.19, -10.1, 8.34], [-8.23, -2.71, 9.66], [-8.25, -9.05, 9.67], [-6.18, -12.53, 10.64], [-6.17, -4.07, 10.84], [-8.24, -6.34, 12.02], [-8.24, -10.42, 12.02], [-6.18, -2.76, 13.21], [-6.18, -9.1, 13.21], [-4.12, -12.68, 14.4], [-4.12, -4.08, 14.4], [-6.18, -6.34, 15.59], [-6.18, -10.42, 15.59], [-8.24, -2.76, 16.78], [-8.24, -9.1, 16.78], [-6.18, -12.68, 17.97], [-6.18, -4.08, 17.97], [-8.24, -6.34, 19.16], [-8.24, -10.42, 19.16], [-6.18, -2.76, 20.35], [-6.18, -9.1, 20.35], [-4.12, -12.68, 21.54], [-4.12, -4.08, 21.54], [-6.18, -6.34, 22.73], [-6.18, -10.42, 22.73], [-8.24, -2.76, 23.92], [-8.24, -9.1, 23.92], [-6.18, -12.68, 25.1], [-6.18, -4.08, 25.1], [-8.29, -6.31, 26.48], [-8.23, -10.41, 26.25], [-6.12, -2.78, 27.53], [-6.16, -9.11, 27.41], [-12.38, -0.37, 29.06], [-4.07, -3.99, 28.77], [-6.07, -6.19, 29.96], [-6.27, -10.58, 29.66], [-8.42, -9.07, 30.33], [-2.09, -2.43, 6.92], [-12.37, -12.08, 6.96], [-12.39, -4.08, 7.27], [-14.44, -6.6, 8.1], [-14.43, -10.1, 8.34], [-4.11, -2.71, 9.66], [-4.13, -9.05, 9.67], [-14.42, -12.53, 10.64], [-2.05, -4.07, 10.84], [-4.12, -6.34, 12.02], [-4.12, -10.42, 12.02], [-2.06, -2.76, 13.21], [-14.42, -9.1, 13.21], [-12.36, -12.68, 14.4], [-12.36, -4.08, 14.4], [-2.06, -6.34, 15.59], [-14.42, -10.42, 15.59], [-4.12, -2.76, 16.78], [-4.12, -9.1, 16.78], [-14.42, -12.68, 17.97], [-2.06, -4.08, 17.97], [-4.12, -6.34, 19.16], [-4.12, -10.42, 19.16], [-2.06, -2.76, 20.35], [-14.42, -9.1, 20.35], [-12.36, -12.68, 21.54], [-12.36, -4.08, 21.54], [-2.06, -6.34, 22.73], [-14.42, -10.42, 22.73], [-4.12, -2.76, 23.92], [-4.12, -9.1, 23.92], [-14.42, -12.68, 25.1], [-2.06, -4.08, 25.1], [-4.14, -6.26, 26.36], [-4.12, -10.44, 26.24], [-2.09, -2.78, 27.49], [-14.41, -9.1, 27.33], [-8.3, -0.84, 30.07], [-12.24, -4.03, 28.64], [-2.03, -6.21, 29.9], [-14.38, -10.63, 29.5], [-4.1, -9.4, 30.83], [-9.34, -6.36, 54.52], [-10.69, -4.12, 53.57], [-13.13, -5.16, 52.47], [-8.96, -4.58, 50.49], [-11.69, -6.54, 49.49], [-12.73, -3.31, 48.41], [-9.73, -6.78, 46.55], [-11.0, -4.43, 45.55], [-13.42, -5.43, 44.47], [-9.05, -4.67, 42.61], [-11.69, -6.54, 41.61], [-12.73, -3.31, 40.54], [-9.73, -6.78, 38.68], [-11.0, -4.43, 37.68], [-13.43, -5.47, 36.66], [-9.26, -4.48, 34.41], [-11.78, -6.7, 33.82], [-12.79, -3.28, 31.17], [-10.71, -10.59, 54.52], [-12.07, -8.35, 53.57], [-14.5, -9.39, 52.47], [-10.33, -8.81, 50.49], [-13.06, -10.77, 49.49], [-14.1, -7.54, 48.41], [-11.11, -11.01, 46.55], [-12.38, -8.66, 45.55], [-14.79, -9.66, 44.47], [-10.42, -8.9, 42.61], [-13.06, -10.77, 41.61], [-14.1, -7.54, 40.54], [-11.11, -11.01, 38.68], [-12.38, -8.66, 37.68], [-14.81, -9.76, 36.64], [-10.64, -9.03, 34.89], [-13.1, -10.92, 33.44], [-14.24, -7.76, 32.86], [-3.85, -8.47, 54.52], [-5.2, -6.24, 53.57], [-7.63, -7.27, 52.47], [-3.46, -6.7, 50.49], [-6.2, -8.66, 49.49], [-7.24, -5.43, 48.41], [-4.24, -8.9, 46.55], [-5.51, -6.54, 45.55], [-7.93, -7.54, 44.47], [-3.55, -6.78, 42.61], [-6.2, -8.66, 41.61], [-7.24, -5.43, 40.54], [-4.24, -8.9, 38.68], [-5.51, -6.54, 37.68], [-7.98, -7.55, 36.64], [-3.68, -6.97, 34.89], [-6.25, -8.83, 33.92], [-7.32, -5.87, 33.04], [-7.97, -2.13, 54.52], [-13.44, -12.58, 53.57], [-11.75, -0.93, 52.47], [-7.58, -0.35, 50.49], [-10.32, -2.31, 49.49], [-15.48, -11.77, 48.41], [-8.36, -2.55, 46.55], [-9.63, -0.2, 45.55], [-12.04, -1.2, 44.47], [-7.67, -0.44, 42.61], [-10.32, -2.31, 41.61], [-15.48, -11.77, 40.54], [-8.36, -2.55, 38.68], [-9.63, -0.2, 37.68], [-12.06, -1.31, 36.63], [-7.87, -0.63, 34.44], [-10.46, -2.52, 32.72], [-15.87, -11.71, 32.51], [-1.1, -0.01, 54.52], [-6.57, -10.47, 53.57], [-9.01, -11.5, 52.47], [-4.84, -10.93, 50.49], [-3.45, -0.2, 49.49], [-8.61, -9.66, 48.41], [-1.49, -0.44, 46.55], [-6.88, -10.77, 45.55], [-9.3, -11.77, 44.47], [-4.93, -11.01, 42.61], [-3.45, -0.2, 41.61], [-8.61, -9.66, 40.54], [-1.49, -0.44, 38.68], [-6.88, -10.77, 37.68], [-9.34, -11.82, 36.6], [-5.1, -11.28, 34.83], [-3.47, -0.69, 33.55], [-8.64, -10.1, 33.02], [-2.47, -4.24, 54.52], [-3.83, -2.01, 53.57], [-6.26, -3.04, 52.47], [-2.09, -2.47, 50.49], [-4.82, -4.43, 49.49], [-5.87, -1.2, 48.41], [-2.87, -4.67, 46.55], [-4.14, -2.31, 45.55], [-6.55, -3.31, 44.47], [-2.18, -2.55, 42.61], [-4.82, -4.43, 41.61], [-5.87, -1.2, 40.54], [-2.87, -4.67, 38.68], [-4.14, -2.31, 37.68], [-6.56, -3.32, 36.62], [-2.09, -3.01, 34.33], [-4.64, -4.57, 33.77], [-5.98, -1.73, 32.64]], "relaxed_positions_A": [[-10.33, -2.43, 6.92], [-8.25, -12.08, 6.96], [-8.27, -4.08, 7.27], [-10.32, -6.6, 8.1], [-10.31, -10.1, 8.34], [-12.35, -2.71, 9.66], [-12.37, -9.05, 9.67], [-10.3, -12.53, 10.64], [-10.29, -4.07, 10.84], [-12.36, -6.34, 12.02], [-12.36, -10.42, 12.02], [-10.3, -2.76, 13.21], [-10.3, -9.1, 13.21], [-8.24, -12.68, 14.4], [-8.24, -4.08, 14.4], [-10.3, -6.34, 15.59], [-10.3, -10.42, 15.59], [-12.36, -2.76, 16.78], [-12.36, -9.1, 16.78], [-10.3, -12.68, 17.97], [-10.3, -4.08, 17.97], [-12.36, -6.34, 19.16], [-12.36, -10.42, 19.16], [-10.3, -2.76, 20.35], [-10.3, -9.1, 20.35], [-8.24, -12.68, 21.54], [-8.24, -4.08, 21.54], [-10.3, -6.34, 22.73], [-10.3, -10.42, 22.73], [-12.36, -2.76, 23.92], [-12.36, -9.1, 23.92], [-10.3, -12.68, 25.1], [-10.3, -4.08, 25.1], [-12.34, -6.36, 26.34], [-12.4, -10.47, 26.2], [-10.14, -2.72, 27.48], [-10.38, -9.16, 27.4], [-3.93, -0.62, 29.88], [-8.18, -3.9, 28.83], [-10.11, -5.73, 30.78], [-10.29, -10.8, 29.54], [-12.31, -9.5, 30.73], [-6.21, -2.43, 6.92], [-4.13, -12.08, 6.96], [-4.15, -4.08, 7.27], [-6.2, -6.6, 8.1], [-6.19, -10.1, 8.34], [-8.23, -2.71, 9.66], [-8.25, -9.05, 9.67], [-6.18, -12.53, 10.64], [-6.17, -4.07, 10.84], [-8.24, -6.34, 12.02], [-8.24, -10.42, 12.02], [-6.18, -2.76, 13.21], [-6.18, -9.1, 13.21], [-4.12, -12.68, 14.4], [-4.12, -4.08, 14.4], [-6.18, -6.34, 15.59], [-6.18, -10.42, 15.59], [-8.24, -2.76, 16.78], [-8.24, -9.1, 16.78], [-6.18, -12.68, 17.97], [-6.18, -4.08, 17.97], [-8.24, -6.34, 19.16], [-8.24, -10.42, 19.16], [-6.18, -2.76, 20.35], [-6.18, -9.1, 20.35], [-4.12, -12.68, 21.54], [-4.12, -4.08, 21.54], [-6.18, -6.34, 22.73], [-6.18, -10.42, 22.73], [-8.24, -2.76, 23.92], [-8.24, -9.1, 23.92], [-6.18, -12.68, 25.1], [-6.18, -4.08, 25.1], [-8.31, -6.28, 26.5], [-8.24, -10.4, 26.27], [-6.11, -2.94, 27.57], [-6.18, -9.07, 27.4], [-12.43, -0.3, 28.94], [-4.03, -3.95, 28.85], [-6.06, -6.22, 29.95], [-6.28, -10.48, 29.7], [-8.45, -8.99, 30.32], [-2.09, -2.43, 6.92], [-12.37, -12.08, 6.96], [-12.39, -4.08, 7.27], [-14.44, -6.6, 8.1], [-14.43, -10.1, 8.34], [-4.11, -2.71, 9.66], [-4.13, -9.05, 9.67], [-14.42, -12.53, 10.64], [-2.05, -4.07, 10.84], [-4.12, -6.34, 12.02], [-4.12, -10.42, 12.02], [-2.06, -2.76, 13.21], [-14.42, -9.1, 13.21], [-12.36, -12.68, 14.4], [-12.36, -4.08, 14.4], [-2.06, -6.34, 15.59], [-14.42, -10.42, 15.59], [-4.12, -2.76, 16.78], [-4.12, -9.1, 16.78], [-14.42, -12.68, 17.97], [-2.06, -4.08, 17.97], [-4.12, -6.34, 19.16], [-4.12, -10.42, 19.16], [-2.06, -2.76, 20.35], [-14.42, -9.1, 20.35], [-12.36, -12.68, 21.54], [-12.36, -4.08, 21.54], [-2.06, -6.34, 22.73], [-14.42, -10.42, 22.73], [-4.12, -2.76, 23.92], [-4.12, -9.1, 23.92], [-14.42, -12.68, 25.1], [-2.06, -4.08, 25.1], [-4.11, -6.26, 26.37], [-4.14, -10.44, 26.27], [-2.06, -2.78, 27.49], [-14.42, -9.12, 27.37], [-8.34, -0.73, 30.15], [-12.23, -4.07, 28.65], [-2.0, -6.23, 29.94], [-14.39, -10.69, 29.53], [-4.06, -9.41, 30.87], [-9.34, -6.36, 54.51], [-10.69, -4.13, 53.55], [-13.13, -5.16, 52.45], [-8.96, -4.58, 50.48], [-11.69, -6.54, 49.47], [-12.73, -3.32, 48.4], [-9.73, -6.79, 46.53], [-11.0, -4.43, 45.54], [-13.42, -5.43, 44.46], [-9.05, -4.67, 42.6], [-11.69, -6.54, 41.6], [-12.73, -3.32, 40.52], [-9.73, -6.79, 38.66], [-11.0, -4.43, 37.67], [-13.44, -5.49, 36.63], [-9.23, -4.49, 34.46], [-11.73, -6.72, 33.86], [-12.77, -3.29, 31.15], [-10.71, -10.59, 54.51], [-12.07, -8.36, 53.55], [-14.5, -9.39, 52.45], [-10.33, -8.81, 50.48], [-13.06, -10.77, 49.47], [-14.1, -7.54, 48.4], [-11.11, -11.02, 46.53], [-12.38, -8.66, 45.54], [-14.79, -9.66, 44.46], [-10.42, -8.9, 42.6], [-13.06, -10.77, 41.6], [-14.1, -7.54, 40.52], [-11.11, -11.02, 38.66], [-12.38, -8.66, 37.67], [-14.85, -9.75, 36.6], [-10.53, -8.92, 35.03], [-12.89, -10.92, 33.37], [-14.19, -7.85, 32.87], [-3.85, -8.47, 54.51], [-5.2, -6.24, 53.55], [-7.63, -7.27, 52.45], [-3.46, -6.7, 50.48], [-6.2, -8.66, 49.47], [-7.24, -5.43, 48.4], [-4.24, -8.9, 46.53], [-5.51, -6.54, 45.54], [-7.93, -7.54, 44.46], [-3.55, -6.79, 42.6], [-6.2, -8.66, 41.6], [-7.24, -5.43, 40.52], [-4.24, -8.9, 38.66], [-5.51, -6.54, 37.67], [-7.98, -7.56, 36.6], [-3.63, -6.98, 34.92], [-6.25, -8.85, 33.93], [-7.27, -5.78, 33.03], [-7.97, -2.13, 54.51], [-13.44, -12.59, 53.55], [-11.75, -0.93, 52.45], [-7.58, -0.35, 50.48], [-10.32, -2.31, 49.47], [-15.48, -11.77, 48.4], [-8.36, -2.56, 46.53], [-9.63, -0.2, 45.54], [-12.04, -1.2, 44.46], [-7.67, -0.44, 42.6], [-10.32, -2.31, 41.6], [-15.48, -11.77, 40.52], [-8.36, -2.56, 38.66], [-9.63, -0.2, 37.67], [-12.1, -1.29, 36.63], [-7.81, -0.66, 34.32], [-10.42, -2.54, 32.78], [-16.13, -11.86, 32.35], [-1.1, -0.01, 54.51], [-6.57, -10.47, 53.55], [-9.01, -11.5, 52.45], [-4.84, -10.93, 50.48], [-3.45, -0.2, 49.47], [-8.61, -9.66, 48.4], [-1.49, -0.44, 46.53], [-6.88, -10.77, 45.54], [-9.3, -11.77, 44.46], [-4.93, -11.02, 42.6], [-3.45, -0.2, 41.6], [-8.61, -9.66, 40.52], [-1.49, -0.44, 38.66], [-6.88, -10.77, 37.67], [-9.34, -11.83, 36.61], [-5.09, -11.31, 34.76], [-3.46, -0.62, 33.63], [-8.68, -10.04, 33.06], [-2.47, -4.24, 54.51], [-3.83, -2.01, 53.55], [-6.26, -3.04, 52.45], [-2.09, -2.47, 50.48], [-4.82, -4.43, 49.47], [-5.87, -1.2, 48.4], [-2.87, -4.67, 46.53], [-4.14, -2.31, 45.54], [-6.55, -3.32, 44.46], [-2.18, -2.56, 42.6], [-4.82, -4.43, 41.6], [-5.87, -1.2, 40.52], [-2.87, -4.67, 38.66], [-4.14, -2.31, 37.67], [-6.57, -3.33, 36.61], [-2.08, -2.94, 34.4], [-4.57, -4.56, 33.84], [-5.92, -1.74, 32.61]], "largest_force_eV_per_A": 0.064}, "notes_on_the_results": {"warnings": ["Alone, the slab of KSnAs has states deep in its gap, as a face that isn't fully reconstructed does. Its bare levels, the dipole and the work may therefore be far from a real surface's, and so may the line-up where the crystals hardly bond.", "The slab of Te carries a field, by which its levels are put 0.17 eV lower at the interface than in its middle. The values are less sure for that.", "In r²SCAN's narrower gaps the two crystals' bands overlap, so charge that passes between them may make the offsets too small.", "The joined cell has rearranged, moving an atom of K in KSnAs by 1.6 Å and an atom of Te in Te by 1.5 Å, and another search could end elsewhere."]}, "run_times": ["structure search with the learned potential PET-MAD and D3 (234 atoms): 326 s on 16 vCPUs (AMD EPYC).", "r²SCAN+rVV10 potentials and edges of a bulk crystal in our DFT code, 2 runs (3 to 6 atoms): 4 to 12 s each on 16 vCPUs (AMD EPYC, Intel Xeon).", "HSE06 band edges of a bulk crystal in our DFT code, 2 runs (3 to 6 atoms): 7 to 14 s each on 16 vCPUs (AMD EPYC).", "r²SCAN+rVV10 relaxation of a slab in our DFT code (234 atoms): 1,348 s on 60 vCPUs (Intel Xeon).", "r²SCAN+rVV10 single point of a slab in our DFT code (234 atoms): 444 s on 60 vCPUs (Intel Xeon).", "r²SCAN+rVV10 relaxation of a slab in our DFT code, 2 runs (108 to 126 atoms): 344 to 445 s each on 16 vCPUs (Intel Xeon).", "r²SCAN+rVV10 single point of a slab in our DFT code, 2 runs (108 to 126 atoms): 92 to 115 s each on 16 vCPUs (AMD EPYC, Intel Xeon).", "r²SCAN+rVV10 relaxation of a slab in our DFT code, with no result as it stopped with an error, 2 runs: 656 to 943 s each on 16 vCPUs (Intel Xeon).", "r²SCAN+rVV10 single point of a slab in our DFT code, with no result as it stopped with an error, 2 runs: 538 to 551 s each on 16 vCPUs (Intel Xeon)."]}